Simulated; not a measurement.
{"property": "how strain changes a point defect's energies", "host": "α-Al2O3", "formula": "Al2O3", "defect": "an interstitial Co", "symbol": "Co_i", "method": "Plane-wave PAW DFT, in a supercell of 190 sites with one k-point away from Γ, Gaussian smearing of 0.01 eV and no symmetry, at 0 K and without vibrations, dispersion or spin–orbit coupling. Each charge starts from its own lowest site, structure and spin, which a search of many sites, rebonded shapes and random moves had found in r²SCAN and HSE06, without strain. HSE06 relaxed the atoms to 0.005 eV/Å without strain, and to 0.01 at each strain of the series. DD-r²SCAN and r²SCAN each moved the atoms again, without strain. Each method has its own lattice and elastic constants, and its cutoff's middle is 510 eV in HSE06, 570 eV in DD-r²SCAN and 570 eV in r²SCAN. DD-r²SCAN is a dielectric-dependent global hybrid on r²SCAN, whose 32.2% of exact exchange is the inverse of r²SCAN's optical permittivity. G₀W₀ gives only the slope of the host's gap, on r²SCAN's orbitals and lattice and among 4×4×4 k-points. Each relaxed cell was searched for lower electronic states, with an open shell's net spin held. A strained one starts from the unstrained structure and magnetic order, so another form may come lower under strain. Dipoles come from the stress less the perfect supercell's, averaged over the defect's own symmetry. Charged formation energies have Kumagai and Oba's correction, with r²SCAN's static permittivity and its slope in the strain. Their dipoles take the band edge's own slope, in place of the program's estimated offset.", "known_error": "Against measurements, and as a share of their mean size, HSE06 missed the volumes of 12 dopants in Si, Ge, GaAs and diamond by 20% on average, the pressure shifts of 16 levels in Si, Ge, GaAs and InP by 19%, and the traceless dipoles of 6 defects in Si and diamond by 26%, with every clear sign right. Most of those levels' shifts are largely the band's own. No other host was checked, and so no oxide or nitride.", "definitions": "Strain and stress are positive in tension. The conventional cell's a lies along x and its b in the plane of x and y, and tensors are listed as xx, yy, zz, yz, xz and xy. The elastic dipole is minus the formation energy's slope in the strain, with the atoms' chemical potentials fixed. The relaxation volume is that energy's slope in the pressure, where 1 Å³ is 6.24 meV/GPa. It's the crystal's change of volume at a fixed number of sites. An atom's listed neighbours are only its nearest, and may leave out bonds that are over about a tenth longer. A charged defect's values depend on where its electrons go, and have the Fermi level tied to the valence band's top unless they name the conduction band. Where a strain splits either edge, dipoles and slopes take its mean, while the series takes the highest valence state and the lowest conduction one. Under biaxial strain the crystal is a film on the named plane with a free face, and under uniaxial stress a bar along the named direction with free sides, both by linear elasticity. The values hold only for the printed form and its copies under the host's symmetry. Any form on an unlike site or along an unlike bond wasn't strained, though it can lie close in energy and have slopes of the other sign.", "notes": ["By the search it can also take the charge -2 and -1, at which it wasn't strained.", "All the methods share a supercell and k-point that needn't have the host's symmetry. Where an unpaired electron has nearly equal orbitals to choose from, that can pick one or turn the dipole."], "host_crystal": {"space_group": "R-3c", "a_b_c_Å": {"HSE06": [4.753, 4.753, 12.98], "DD-r²SCAN": [4.719, 4.719, 12.89], "r²SCAN": [4.759, 4.759, 12.996]}, "volume_per_atom_Å3": {"HSE06": 8.46, "DD-r²SCAN": 8.29, "r²SCAN": 8.5}, "bulk_modulus_GPa": {"HSE06": 258, "DD-r²SCAN": 277, "r²SCAN": 255}, "elastic_constants_in_HSE06_GPa": {"C11": 500, "C12": 166, "C13": 121, "C14": 21, "C24": -21, "C33": 503, "C44": 150, "C56": 21, "C66": 167}, "band_gap_eV": {"HSE06": 8.17, "DD-r²SCAN": 10.51, "r²SCAN": 7.15}, "gap_under_pressure_meV_per_GPa": {"HSE06": 51.3, "DD-r²SCAN": 50.2, "r²SCAN": 49.6, "G₀W₀": 56.8}, "dipole_to_add_per_unit_charge_for_the_conduction_band_in_HSE06_eV": [17.6, 17.6, 5.3, 0.0, 0.0, 0.0]}, "states": [{"charge": 3, "net_spin_μB": 0, "structure_in_HSE06": {"point_group_within_0.1_Å": "-3", "in_words": "One Co lies between the sites, with 6 O at 1.87 Å and 2 Al at 2.26 Å. The host's other largest moves are Al by 0.34 Å and Al by 0.34 Å.", "nearest_atoms_Å": ["Co 0.00 0.00 0.00", "O -0.80 1.32 1.05", "O 0.74 1.35 -1.05", "O -1.54 -0.03 -1.05", "O 1.54 0.03 1.05", "O -0.74 -1.35 1.05", "O 0.80 -1.32 -1.05", "Al 0.00 0.00 2.26", "Al 0.00 0.00 -2.26"]}, "Bader_charges_and_volumes_in_HSE06": "Co +1.36 e and 6.4 Å³; the perfect host's Al +2.59 e and 3.1 Å³; the perfect host's O -1.72 e and 12.0 Å³", "elastic_dipole_eV": {"HSE06": [5.9, 5.9, 46.0, 0.0, 0.0, 0.0], "DD-r²SCAN": [6.0, 6.0, 48.0, 0.0, 0.0, 0.0], "r²SCAN": [6.6, 6.6, 46.3, 0.0, 0.0, 0.0]}, "relaxation_volume_Å3": {"HSE06": 12.6, "DD-r²SCAN": 12.1, "r²SCAN": 13.0}, "relaxation_volume_with_the_Fermi_level_at_the_conduction_band_Å3": {"HSE06": 37.2, "DD-r²SCAN": 36.2, "r²SCAN": 36.8}, "slopes_of_the_formation_energy": {"meV_per_%_of_biaxial_strain": {"(0 0 1)": {"HSE06": 103, "DD-r²SCAN": 112, "r²SCAN": 87}}, "meV_per_%_of_strain_under_uniaxial_stress": {"[1 0 0]": {"HSE06": 36, "DD-r²SCAN": 39, "r²SCAN": 31}}}}, {"charge": 2, "net_spin_μB": 3, "structure_in_HSE06": {"point_group_within_0.04_Å": "-3", "in_words": "One Co lies between the sites, with 6 O at 1.98 to 1.99 Å and 2 Al at 2.25 Å. The host's other largest moves are Al by 0.32 Å and Al by 0.32 Å. The largest moments, in μB, are 2.54 on Co.", "nearest_atoms_Å": ["Co 0.00 0.00 0.00", "O -0.87 1.38 1.12", "O -1.63 -0.06 -1.12", "O 1.63 0.06 1.12", "O 0.87 -1.38 -1.12", "O 0.77 1.45 -1.12", "O -0.77 -1.45 1.12", "Al 0.00 -0.01 2.25", "Al 0.00 0.01 -2.25"]}, "Bader_charges_and_volumes_in_HSE06": "Co +1.20 e and 7.3 Å³", "elastic_dipole_eV": {"HSE06": [9.2, 9.2, 38.6, 0.0, 0.0, 0.0], "DD-r²SCAN": [9.7, 9.7, 40.6, 0.0, 0.0, 0.0], "r²SCAN": [9.5, 9.5, 38.6, 0.0, 0.0, 0.0]}, "relaxation_volume_Å3": {"HSE06": 12.3, "DD-r²SCAN": 12.0, "r²SCAN": 12.4}, "relaxation_volume_with_the_Fermi_level_at_the_conduction_band_Å3": {"HSE06": 28.7, "DD-r²SCAN": 28.1, "r²SCAN": 28.3}, "slopes_of_the_formation_energy": {"meV_per_%_of_biaxial_strain": {"(0 0 1)": {"HSE06": 2, "DD-r²SCAN": 1, "r²SCAN": -8}}, "meV_per_%_of_strain_under_uniaxial_stress": {"[1 0 0]": {"HSE06": 1, "DD-r²SCAN": 0, "r²SCAN": -3}}}}, {"charge": 1, "net_spin_μB": 2, "structure_in_HSE06": {"point_group_within_0.04_Å": "-3", "in_words": "One Co lies between the sites, with 6 O at 2.04 Å and 2 Al at 2.18 Å. The largest moments, in μB, are 1.78 on Co.", "nearest_atoms_Å": ["Co 0.00 0.00 0.00", "O -0.92 -1.43 -1.13", "O 0.92 1.43 1.13", "O 1.70 -0.08 -1.13", "O -1.70 0.08 1.13", "O -0.78 1.52 -1.13", "O 0.78 -1.51 1.13", "Al 0.00 0.00 2.18", "Al 0.00 0.00 -2.18"]}, "Bader_charges_and_volumes_in_HSE06": "Co +0.59 e and 8.6 Å³", "elastic_dipole_eV": {"HSE06": [10.9, 10.9, 26.4, 0.0, 0.0, 0.0], "DD-r²SCAN": [11.2, 11.2, 27.7, 0.0, 0.0, 0.0], "r²SCAN": [11.3, 11.3, 26.5, 0.0, 0.0, 0.0]}, "relaxation_volume_Å3": {"HSE06": 10.2, "DD-r²SCAN": 9.9, "r²SCAN": 10.5}, "relaxation_volume_with_the_Fermi_level_at_the_conduction_band_Å3": {"HSE06": 18.4, "DD-r²SCAN": 17.9, "r²SCAN": 18.4}, "slopes_of_the_formation_energy": {"meV_per_%_of_biaxial_strain": {"(0 0 1)": {"HSE06": -90, "DD-r²SCAN": -91, "r²SCAN": -101}}, "meV_per_%_of_strain_under_uniaxial_stress": {"[1 0 0]": {"HSE06": -31, "DD-r²SCAN": -32, "r²SCAN": -35}}}}], "levels": [{"transition": "(+3/+2)", "above_the_valence_band_eV": {"HSE06": 2.06, "DD-r²SCAN": 2.52, "r²SCAN": 1.85}, "growth_of_its_distance_from_the_valence_band_meV_per_GPa": {"HSE06": -2, "DD-r²SCAN": -1, "r²SCAN": -3}, "growth_of_its_distance_from_the_conduction_band_meV_per_GPa": {"HSE06": 53, "DD-r²SCAN": 51, "r²SCAN": 53}}, {"transition": "(+2/+1)", "above_the_valence_band_eV": {"HSE06": 3.57, "DD-r²SCAN": 4.83, "r²SCAN": 2.59}, "growth_of_its_distance_from_the_valence_band_meV_per_GPa": {"HSE06": -13, "DD-r²SCAN": -13, "r²SCAN": -12}, "growth_of_its_distance_from_the_conduction_band_meV_per_GPa": {"HSE06": 64, "DD-r²SCAN": 63, "r²SCAN": 62}}], "agreement_of_the_methods": "Each of the defect's volumes and slopes has 3 methods. Of the 14 that aren't close to zero, they differ on the sign of 1 (the biaxial slope for the charge +2 on (0 0 1)), and their range is a median 5% of the largest size. They agree on the order of the charges' volumes.", "series_in_HSE06": {"hydrostatic_pressure": {"volume_change_%": [-1.5, 0.0, 1.5], "pressure_GPa": [3.99, 0.0, -3.74], "band_gap_eV": [8.369, 8.17, 7.973], "charge_+3": {"change_in_formation_energy_meV": [309, 0, -300], "the_same_at_the_conduction_band_meV": [906, 0, -891], "mean_distance_from_Co_to_its_6_nearest_O_Å": [1.863, 1.868, 1.873]}, "charge_+2": {"change_in_formation_energy_meV": [301, 0, -291], "the_same_at_the_conduction_band_meV": [699, 0, -685], "mean_distance_from_Co_to_its_6_nearest_O_Å": [1.975, 1.982, 1.99]}, "charge_+1": {"change_in_formation_energy_meV": [251, 0, -242], "the_same_at_the_conduction_band_meV": [450, 0, -439], "mean_distance_from_Co_to_its_6_nearest_O_Å": [2.036, 2.044, 2.053]}, "(+3/+2)_above_the_valence_band_eV": [2.054, 2.061, 2.07], "(+2/+1)_above_the_valence_band_eV": [3.519, 3.57, 3.619]}, "biaxial_strain_on_(0 0 1)": {"strain_%": [-2.0, -1.0, 0.0, 1.0, 2.0], "stress_GPa": [-13.01, -6.29, 0.0, 5.88, 11.37], "volume_change_per_unit_strain": 1.52, "band_gap_eV": [8.594, 8.408, 8.17, 7.843, 7.519], "rise_of_the_valence_top_beyond_its_mean_slope_meV": [222, 88, 0, -2, -6], "charge_+3": {"change_in_formation_energy_meV": [484, 166, 0, 102, 205], "the_same_at_the_conduction_band_meV": [1756, 880, 0, -879, -1748], "mean_distance_from_Co_to_its_6_nearest_O_Å": [1.855, 1.861, 1.868, 1.874, 1.881]}, "charge_+2": {"change_in_formation_energy_meV": [465, 180, 0, 5, 15], "the_same_at_the_conduction_band_meV": [1313, 656, 0, -649, -1287], "mean_distance_from_Co_to_its_6_nearest_O_Å": [1.966, 1.974, 1.982, 1.991, 2.0]}, "charge_+1": {"change_in_formation_energy_meV": [408, 180, 0, -90, -180], "the_same_at_the_conduction_band_meV": [832, 418, 0, -418, -831], "mean_distance_from_Co_to_its_6_nearest_O_Å": [2.025, 2.034, 2.044, 2.054, 2.065]}, "(+3/+2)_above_the_valence_band_eV": [2.043, 2.075, 2.061, 1.964, 1.872], "(+2/+1)_above_the_valence_band_eV": [3.513, 3.57, 3.57, 3.474, 3.375]}, "uniaxial_stress_along_[1 0 0]": {"strain_%": [-1.0, 0.0, 1.0], "stress_GPa": [-4.3, 0.0, 4.23], "volume_change_per_unit_strain": 0.53, "band_gap_eV": [8.242, 8.17, 8.053], "rise_of_the_valence_top_beyond_its_mean_slope_meV": [40, 0, 0], "charge_+3": {"change_in_formation_energy_meV": [85, 0, 36], "the_same_at_the_conduction_band_meV": [301, 0, -315], "mean_distance_from_Co_to_its_6_nearest_O_Å": [1.866, 1.868, 1.87]}, "charge_+2": {"change_in_formation_energy_meV": [78, 0, 4], "the_same_at_the_conduction_band_meV": [222, 0, -230], "mean_distance_from_Co_to_its_6_nearest_O_Å": [1.979, 1.982, 1.986]}, "charge_+1": {"change_in_formation_energy_meV": [72, 0, -32], "the_same_at_the_conduction_band_meV": [144, 0, -149], "mean_distance_from_Co_to_its_6_nearest_O_Å": [2.041, 2.044, 2.048]}, "(+3/+2)_above_the_valence_band_eV": [2.054, 2.061, 2.03], "(+2/+1)_above_the_valence_band_eV": [3.564, 3.57, 3.534]}}, "run_times": ["HSE06 relaxation and search for lower states of the perfect supercell, in the DFT code (190 atoms): 35 s on one H200.", "HSE06 relaxation and search for lower states, in the DFT code, 3 runs (191 atoms): 25 to 56 s each on one H200.", "HSE06 relaxations and searches for lower states under strain of the perfect supercell, in the DFT code (190 atoms): 43 s on one H100.", "HSE06 relaxations and searches for lower states under strain of the perfect supercell, in the DFT code, 2 runs (190 atoms): 41 to 74 s each on one H200.", "HSE06 relaxations and searches for lower states under strain, in the DFT code, 3 runs (191 atoms): 150 to 392 s each on one H200.", "DD-r²SCAN relaxation and search for lower states of the perfect supercell, in the DFT code (190 atoms): 36 s on one H200.", "DD-r²SCAN relaxation and search for lower states, in the DFT code, 3 runs (191 atoms): 38 to 83 s each on one H200.", "r²SCAN relaxation and search for lower states of the perfect supercell, in the DFT code (190 atoms): 118 s on 8 vCPUs (AMD EPYC).", "r²SCAN relaxation and search for lower states, in the DFT code, 3 runs (191 atoms): 170 to 495 s each on 8 vCPUs (AMD EPYC)."]}